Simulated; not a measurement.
{"material": "I4₁md TaAs(001) on P-1 Ca₂V₂O₇(100)", "family": "metals on semiconductors and insulators", "design": {"substrate": "Ca2V2O7", "film": "TaAs", "fit": 1}, "method": "One abrupt interface between two stoichiometric slabs in vacuum, at 0 K, with the film strained to the substrate. The bulk runs that line the slabs up are on that build too, but HSE06's edges are from an earlier one, and keep the places that they have there against the middle of r²SCAN+rVV10's gap. Indices are on the axes of each space group's standard setting. Each crystal was relaxed beforehand in r²SCAN+rVV10 in VASP. The learned potential PET-MAD ranked its faces and endings, and with D3 chose the arrangement, and but for magnetic metals and some other magnets set the film's thinning and inner displacements and each slab's far face, which DFT holds as they are. On earlier builds of our DFT code (PAW, 480 eV, dipole correction), r²SCAN+rVV10 first relaxed up to 6 Å on each side of the interface, and the same atoms of each slab alone, for up to three pairs of endings. The reported pair is the one that then had the highest work of separation less the cost of its two cuts, which is the potential's less what the bare slabs gain in DFT. The (001) of TaAs is cut with its metal outermost. Wherever its bare slab's outer plane isn't yet wholly of As, the method starts that slab again with its outer bilayer slid and turned over, so that each Ta lies over an atom of As in the next bilayer, and each As over one of Ta. The film is then joined to the substrate again. PET-MAD, with D3, tries 48 placings of the two relaxed slabs as rigid bodies, and r²SCAN+rVV10 relaxes the best. That cell ends within 0.05 J/m² of the first, so the first is reported. In the reported joined cell, TaAs's outer plane is still wholly of Ta. The other bare slab is the search's own, and may not be its lowest. Band edges are those of the unstrained bulk crystals in HSE06, plus any spin–orbit shift, lined up by the atoms' potentials in each slab's middle, and followed to the interface along any field there.", "check_against_measurements": {"summary": "The barriers were compared with published measurements on 249 pairs, whatever face was measured and with a pair's two barriers related by its measured gap, and were 0.45 eV off for electrons and 0.53 for holes (root mean square), with the largest misses on wide gaps. Their differences between two substrates under one metal beat predicting none, though for electrons only narrowly without the gaps of over 5 eV, but those between two metals on one substrate didn't: they were 0.44 eV off against 0.38, though 70% of those measured at 0.2 eV or more had the right sign. The works were compared with those of 62 pairs, mostly from liquid drops on ceramics or glass and then raised by 28% (the median by which the solid metals' calculated surface energies exceed their liquids' measured surface tensions), and were 0.76 J/m² too high on average, most of all on nitrides, SiC and diamond, and their differences were worse than predicting none (1.04 against 0.54 J/m²). The dipole is unchecked. Where two metals' barriers were calculated to differ by 0.65 eV or more, the measured difference was typically a third of that, so a ranking of metals is the calculation's, and may not hold in real contacts. The 25 electron barriers that were calculated at 0.6 eV or less, with 1.5 eV or more for holes, were 0.5 eV too low on average. About a fifth of the library was added after this comparison: most of its magnets, ordered alloys and semimetals, every crystal of over 24 atoms, and those with Pr, Nd or a noble gas. Eleven electron barriers with those metals, seven of them Cr's, were then 0.77 eV off, or 0.43 without Cr on BN, which was 2.2 eV too low. Three more were stopped unfinished.", "properties": {"electron barrier": {"bar": "missed, with an error in a change of substrate of 0.63 eV, against a bar of 0.40 and 1.31 for predicting no change", "least_change_taken_as_resolved": "0.65 eV"}, "hole barrier": {"bar": "missed, with an error in a change of substrate of 0.80 eV, against a bar of 0.40 and 1.71 for predicting no change", "least_change_taken_as_resolved": "0.8 eV"}}, "failed": {"a barrier's change between two metals on one substrate": "an error of 0.44 eV, against a bar of 0.40 and 0.38 for predicting no change", "work of separation": "an error in a change of 1.04 J/m², against a bar of 0.45 and 0.54 for predicting no change"}}, "known_limit": "Against measurements of liquid metals on crystals with a gap, this method's works of separation did worse than predicting no change. They are those of ideal, clean faces, and can be many times the measured ones, above all on diamond, SiC and nitrides.", "warnings": ["Nothing tests how far the two crystals would react in time, or whether this interface could be grown. Other faces, endings or oxygen contents can give very different values."], "caution": "Some of these results are doubtful; see the notes after them.", "substrate": {"formula": "Ca2V2O7", "space_group": "P-1", "lattice_lengths_A": [6.649, 6.915, 6.995], "face": "(100)", "cells_in_the_ending": 1, "outer_planes_before_relaxing": "O, O₂ at 0.7 Å, Ca₂VO at 1.2 Å, V at 1.6 Å", "on_the_relaxed_bare_face": "each element's outermost atom lies at a depth of 0.0 Å for O, 1.1 Å for Ca and 1.1 Å for V", "hse06_gap_eV": 4.51, "r2scan_rvv10_gap_without_spin_orbit_coupling_eV": 3.18, "spin_orbit_coupling_included": false, "bare_ionisation_energy_eV": 8.01, "bare_electron_affinity_eV": 3.51}, "film": {"formula": "TaAs", "space_group": "I4_1md", "lattice_lengths_A": [3.437, 3.437, 11.67], "face": "(001)", "cells_in_the_ending": 1, "outer_planes_before_relaxing": "Ta, As at 1.0 Å, Ta at 2.9 Å", "on_the_relaxed_bare_face": "each element's outermost atom lies at a depth of 0.0 Å for As and 1.1 Å for Ta", "note": "The lattice lengths are the unstrained crystal's, and the bare levels the strained film's.", "bare_work_function_eV": 4.42}, "fit": "4 cells of TaAs(001) on 1 of Ca₂V₂O₇(100), with [100] along [010], in 48.3 Å² and 120 atoms; the film is strained by +4.6% and −2.4% in the plane and −0.5% along its normal", "values": {"electron_barrier_eV": null, "hole_barrier_eV": null, "work_of_separation_J_per_m2": 0.55, "shortest_distance_across_A": null, "interface_dipole_eV": null}, "standard_errors": {}, "definitions": {"electron_barrier_eV": "The substrate's conduction edge less the Fermi level.", "hole_barrier_eV": "The Fermi level less the substrate's valence edge.", "work_of_separation_J_per_m2": "The energy to part the interface into two relaxed slabs, with the film still strained.", "shortest_distance_across_A": "The shortest distance between an atom of the substrate and one of the film.", "interface_dipole_eV": "How far joining raises the film's levels against the substrate's, from where a common vacuum level puts them."}, "search": ["the learned potential PET-MAD, with D3's dispersion, relaxed 32 placings, and has a work of separation of 2.86 J/m² for this one, against its own bare slabs", "Ca₂V₂O₇ ends, before relaxing and in one cell of its face, in O, O₂ at 0.7 Å, Ca₂VO at 1.2 Å, V at 1.6 Å", "TaAs ends, before relaxing and in one cell of its face, in Ta, As at 1.0 Å, Ta at 2.9 Å"], "other_endings": [], "bonding": null, "structure": {"cell_A": [[6.915, 0.0, 0.0], [0.481, 6.979, 0.0], [0.0, 0.0, 48.0]], "symbols": "O O O V Ca Ca O V O O O O O O V O Ca Ca V O O O O O O V Ca Ca O V O O O O O O V O Ca Ca V O O O O O O V Ca Ca O V O O O O O O V O Ca Ca V O O O O O O V Ca Ca O V O O O O O O V O Ca Ca V O O O As Ta As Ta As Ta As Ta As Ta As Ta As Ta As Ta As Ta As Ta As Ta As Ta As Ta As Ta As Ta As Ta", "substrate_atoms": 88, "positions_from_the_learned_potential_A": [[3.12, 6.96, 6.91], [1.13, 4.56, 7.5], [6.56, 6.93, 7.72], [2.85, 1.15, 8.05], [6.19, 2.27, 8.07], [3.4, 4.82, 7.99], [3.9, 2.44, 7.6], [7.05, 5.51, 8.45], [5.67, 4.49, 8.82], [1.4, 1.73, 8.7], [3.52, 0.09, 9.39], [1.08, 5.94, 9.9], [3.14, 4.28, 10.18], [5.64, 1.74, 10.36], [4.38, 0.66, 10.8], [0.65, 3.53, 11.06], [0.96, 1.13, 11.01], [5.22, 4.01, 11.17], [1.84, 4.68, 11.17], [5.47, 6.33, 11.65], [3.27, 1.52, 11.72], [1.59, 6.16, 12.31], [2.76, 4.13, 12.74], [0.61, 1.79, 13.36], [5.83, 3.98, 13.46], [2.43, 5.57, 13.87], [5.95, 6.31, 13.92], [2.92, 2.14, 13.97], [3.63, 6.71, 14.03], [6.43, 2.65, 14.33], [5.12, 1.58, 14.71], [1.1, 5.86, 14.85], [3.22, 4.28, 15.2], [0.33, 3.13, 15.79], [2.45, 1.55, 16.14], [5.34, 5.83, 16.29], [4.03, 4.76, 16.66], [6.84, 0.69, 16.96], [0.62, 5.27, 17.02], [4.51, 1.1, 17.08], [1.12, 1.83, 17.13], [4.64, 3.43, 17.54], [2.94, 5.62, 17.63], [0.78, 3.28, 18.25], [1.96, 1.25, 18.68], [7.2, 5.89, 19.3], [5.02, 1.1, 19.4], [1.62, 2.7, 19.8], [5.15, 3.43, 19.86], [2.6, 6.24, 19.91], [2.82, 3.84, 19.97], [6.11, 6.75, 20.27], [4.8, 5.68, 20.65], [0.29, 2.98, 20.79], [2.41, 1.4, 21.14], [6.44, 0.25, 21.73], [2.13, 5.65, 22.08], [4.54, 2.95, 22.23], [3.23, 1.88, 22.6], [6.51, 4.8, 22.9], [6.73, 2.39, 22.96], [4.18, 5.2, 23.02], [0.79, 5.94, 23.07], [3.83, 0.55, 23.48], [2.13, 2.74, 23.57], [6.89, 0.4, 24.19], [1.63, 5.35, 24.62], [6.59, 3.07, 25.29], [4.64, 5.09, 25.32], [1.29, 6.81, 25.69], [4.38, 0.4, 25.67], [1.9, 3.32, 25.84], [2.06, 0.87, 25.9], [5.32, 3.76, 26.15], [4.08, 2.58, 26.38], [6.42, 0.17, 26.74], [1.98, 5.55, 27.31], [5.72, 4.11, 27.76], [1.8, 2.56, 28.14], [4.43, 6.86, 28.11], [3.02, 6.05, 28.6], [6.03, 1.38, 29.66], [6.68, 6.01, 28.62], [4.13, 2.47, 28.71], [0.87, 2.24, 29.47], [3.26, 4.62, 29.62], [1.62, 0.22, 29.58], [0.39, 4.05, 30.04], [0.5, 0.9, 41.09], [2.59, 6.14, 40.12], [5.68, 0.9, 38.14], [0.85, 6.14, 37.16], [6.02, 6.15, 35.21], [0.72, 4.42, 34.29], [1.05, 6.17, 32.37], [2.17, 4.08, 31.25], [3.95, 0.9, 41.09], [6.05, 6.14, 40.12], [2.22, 0.9, 38.14], [4.31, 6.14, 37.16], [2.61, 6.13, 35.24], [4.19, 4.39, 34.23], [4.21, 6.15, 32.25], [6.11, 4.58, 31.66], [0.74, 4.39, 41.09], [2.35, 2.65, 40.12], [5.92, 4.39, 38.14], [0.61, 2.65, 37.16], [5.78, 2.65, 35.24], [0.5, 0.88, 34.33], [0.44, 2.55, 32.51], [2.18, 1.09, 31.46], [4.19, 4.39, 41.09], [5.81, 2.65, 40.12], [2.46, 4.39, 38.14], [4.07, 2.65, 37.16], [2.35, 2.66, 35.21], [3.94, 0.92, 34.22], [4.13, 2.7, 32.23], [5.69, 0.78, 31.52]], "relaxed_positions_A": [[3.12, 6.96, 6.91], [1.13, 4.56, 7.5], [6.56, 6.93, 7.72], [2.85, 1.15, 8.05], [6.19, 2.27, 8.07], [3.4, 4.82, 7.99], [3.9, 2.44, 7.6], [7.05, 5.51, 8.45], [5.67, 4.49, 8.82], [1.4, 1.73, 8.7], [3.52, 0.09, 9.39], [1.08, 5.94, 9.9], [3.14, 4.28, 10.18], [5.64, 1.74, 10.36], [4.38, 0.66, 10.8], [0.65, 3.53, 11.06], [0.96, 1.13, 11.01], [5.22, 4.01, 11.17], [1.84, 4.68, 11.17], [5.47, 6.33, 11.65], [3.27, 1.52, 11.72], [1.59, 6.16, 12.31], [2.76, 4.13, 12.74], [0.61, 1.79, 13.36], [5.83, 3.98, 13.46], [2.43, 5.57, 13.87], [5.95, 6.31, 13.92], [2.92, 2.14, 13.97], [3.63, 6.71, 14.03], [6.43, 2.65, 14.33], [5.12, 1.58, 14.71], [1.1, 5.86, 14.85], [3.22, 4.28, 15.2], [0.33, 3.13, 15.79], [2.45, 1.55, 16.14], [5.34, 5.83, 16.29], [4.03, 4.76, 16.66], [6.84, 0.69, 16.96], [0.62, 5.27, 17.02], [4.51, 1.1, 17.08], [1.12, 1.83, 17.13], [4.64, 3.43, 17.54], [2.94, 5.62, 17.63], [0.78, 3.28, 18.25], [1.96, 1.25, 18.68], [7.2, 5.89, 19.3], [5.02, 1.1, 19.4], [1.62, 2.7, 19.8], [5.15, 3.43, 19.86], [2.6, 6.24, 19.91], [2.82, 3.84, 19.97], [6.11, 6.75, 20.27], [4.8, 5.68, 20.65], [0.29, 2.98, 20.79], [2.41, 1.4, 21.14], [6.44, 0.25, 21.73], [2.13, 5.65, 22.08], [4.54, 2.95, 22.23], [3.23, 1.88, 22.6], [6.51, 4.8, 22.9], [6.73, 2.39, 22.96], [4.18, 5.2, 23.02], [0.79, 5.94, 23.07], [3.83, 0.55, 23.48], [2.13, 2.74, 23.57], [6.89, 0.4, 24.19], [1.63, 5.35, 24.62], [6.56, 3.09, 25.26], [4.64, 5.15, 25.29], [1.32, 6.81, 25.72], [4.39, 0.44, 25.7], [1.85, 3.32, 25.91], [2.07, 0.9, 25.88], [5.3, 3.82, 26.13], [4.06, 2.64, 26.35], [6.42, 0.18, 26.71], [1.99, 5.56, 27.28], [5.71, 4.19, 27.73], [1.77, 2.57, 28.18], [4.42, 6.95, 28.08], [3.03, 6.11, 28.58], [5.99, 1.5, 29.59], [6.7, 6.08, 28.62], [4.05, 2.49, 28.68], [0.8, 2.32, 29.53], [3.33, 4.68, 29.63], [1.54, 0.24, 29.51], [0.46, 4.16, 30.02], [0.41, 0.94, 41.12], [2.5, 6.18, 40.15], [5.59, 0.95, 38.18], [0.76, 6.18, 37.2], [5.94, 6.19, 35.25], [0.65, 4.46, 34.31], [0.91, 6.22, 32.36], [2.21, 4.23, 31.28], [3.86, 0.94, 41.12], [5.96, 6.18, 40.15], [2.13, 0.95, 38.18], [4.22, 6.18, 37.2], [2.51, 6.17, 35.28], [4.1, 4.44, 34.28], [4.2, 6.19, 32.29], [6.0, 4.56, 31.56], [0.65, 4.43, 41.12], [2.26, 2.69, 40.15], [5.83, 4.43, 38.18], [0.52, 2.69, 37.2], [5.7, 2.69, 35.27], [0.41, 0.92, 34.33], [0.43, 2.6, 32.46], [2.16, 1.09, 31.4], [4.1, 4.43, 41.12], [5.72, 2.69, 40.15], [2.37, 4.43, 38.18], [3.98, 2.69, 37.2], [2.26, 2.7, 35.25], [3.85, 0.96, 34.26], [4.06, 2.74, 32.28], [5.61, 0.86, 31.43]], "largest_force_eV_per_A": 0.046}, "notes_on_the_results": {"warnings": ["TaAs has few states at its Fermi level, which its faces, strain or doping can therefore move, and it's calculated without spin–orbit coupling.", "The joined cell has rearranged, moving an atom of V in Ca₂V₂O₇ by 1.2 Å, and another search could end elsewhere.", "Alone, the slab of TaAs has rearranged, moving an atom of Ta by 2.1 Å. Its bare levels are that slab's, and the work is measured against it.", "The new slab is one more start, and not a search of the face's reconstructions, and the second joined cell is one more placing. A lower joined cell would have a higher work, and could have another line-up and dipole. The comparison with measurements had each search's own bare slabs and joined cell, so it doesn't test a work that is found this way.", "The two joined cells are within 0.15 J/m² of each other, so either may form."], "why_null": "Values of electron_barrier_eV, hole_barrier_eV, shortest_distance_across_A, interface_dipole_eV and bonding that aren't known to be sound are left out."}, "run_times": ["structure search with the learned potential PET-MAD and D3 (120 atoms): 274 s on 16 vCPUs (AMD EPYC).", "r²SCAN+rVV10 potentials and edges of a bulk crystal in our DFT code (22 atoms): 8 s on 16 vCPUs (AMD EPYC).", "HSE06 band edges of a bulk crystal in our DFT code (22 atoms): 12 s on 60 vCPUs (AMD EPYC).", "r²SCAN+rVV10 relaxation of a slab in our DFT code, 3 runs (32 to 120 atoms): 50 to 342 s each on 16 vCPUs (AMD EPYC).", "r²SCAN+rVV10 single point of a slab in our DFT code (120 atoms): 395 s on 60 vCPUs (Intel Xeon).", "r²SCAN+rVV10 single point of a slab in our DFT code, 2 runs (32 to 88 atoms): 58 to 216 s each on 16 vCPUs (AMD EPYC).", "r²SCAN+rVV10 single point of a slab in our DFT code, 3 runs (88 to 120 atoms): 133 to 614 s each on 32 vCPUs (AMD EPYC, Intel Xeon).", "r²SCAN+rVV10 single point of a slab in our DFT code, 2 runs (32 atoms): 79 to 103 s each on 16 vCPUs (AMD EPYC, Intel Xeon).", "potentials and band edges of a bulk crystal in our DFT code, in r²SCAN+rVV10 (22 atoms): 22 s on 16 vCPUs (Intel Xeon).", "r²SCAN+rVV10 relaxation of a slab in our DFT code (32 atoms): 118 s on 8 vCPUs (AMD EPYC).", "search of a film's placings with the learned potential PET-MAD and D3 (120 atoms): 115 s on 16 vCPUs (AMD EPYC).", "r²SCAN+rVV10 relaxation of a slab in our DFT code (120 atoms): 573 s on 16 vCPUs (Intel Xeon).", "HSE06 band edges of Ca₂V₂O₇, at listed points and over the zone, in our DFT code (22 atoms): 27 s on 16 vCPUs (AMD EPYC)."]}